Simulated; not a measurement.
{"property": "how strain changes a point defect's energies", "host": "bixbyite Y2O3", "formula": "Y2O3", "defect": "an interstitial H paired with an interstitial O", "symbol": "H_i–O_i", "method": "Plane-wave PAW DFT, in a supercell of 160 sites with one k-point away from Γ, Gaussian smearing of 0.01 eV and no symmetry, at 0 K and without vibrations, dispersion or spin–orbit coupling. Each charge starts from its own lowest site, structure and spin, which a search of many sites, rebonded shapes and random moves had found in r²SCAN and HSE06, without strain and with an older build. HSE06 relaxed the atoms to 0.005 eV/Å without strain, and to 0.01 at each strain of the series. DD-r²SCAN and r²SCAN each moved the atoms again, without strain. Each method has its own lattice and elastic constants, and its cutoff's middle is 510 eV in HSE06, 570 eV in DD-r²SCAN and 570 eV in r²SCAN. DD-r²SCAN is a dielectric-dependent global hybrid on r²SCAN, whose 26.7% of exact exchange is the inverse of r²SCAN's optical permittivity. Each relaxed cell was searched for lower electronic states. A strained one starts from the unstrained structure and magnetic order, so another form may come lower under strain. Dipoles come from the stress less the perfect supercell's, averaged over the defect's own symmetry. Charged formation energies have Kumagai and Oba's correction, with r²SCAN's static permittivity and its slope in the strain. Their dipoles take the band edge's own slope, in place of the program's estimated offset.", "known_error": "Against measurements, and as a share of their mean size, HSE06 missed the volumes of 12 dopants in Si, Ge, GaAs and diamond by 20% on average, the pressure shifts of 16 levels in Si, Ge, GaAs and InP by 19%, and the traceless dipoles of 6 defects in Si and diamond by 26%, with every clear sign right. Most of those levels' shifts are largely the band's own. No other host was checked, and so no oxide or nitride.", "definitions": "Strain and stress are positive in tension. The conventional cell's a lies along x and its b in the plane of x and y, and tensors are listed as xx, yy, zz, yz, xz and xy. The elastic dipole is minus the formation energy's slope in the strain, with the atoms' chemical potentials fixed. The relaxation volume is that energy's slope in the pressure, where 1 Å³ is 6.24 meV/GPa. It's the crystal's change of volume at a fixed number of sites. An atom's listed neighbours are only its nearest, and may leave out bonds that are over about a tenth longer. A charged defect's values depend on where its electrons go, and have the Fermi level tied to the valence band's top unless they name the conduction band. Where a strain splits either edge, dipoles and slopes take its mean, while the series takes the highest valence state and the lowest conduction one. Under biaxial strain the crystal is a film on the named plane with a free face, and under uniaxial stress a bar along the named direction with free sides, both by linear elasticity. Slopes are for the printed orientation under each equivalent plane or direction. The series takes at each sign the one that lowers the energy most, as if the defect could turn. The values hold only for the printed form and its copies under the host's symmetry. Any form on an unlike site or along an unlike bond wasn't strained, though it can lie close in energy and have slopes of the other sign.", "notes": ["By the search it can also take the charge -3, +1 and +2, at which it wasn't strained."], "host_crystal": {"space_group": "Ia-3", "a_b_c_Å": {"HSE06": [10.587, 10.587, 10.587], "DD-r²SCAN": [10.566, 10.566, 10.566], "r²SCAN": [10.609, 10.609, 10.609]}, "volume_per_atom_Å3": {"HSE06": 14.83, "DD-r²SCAN": 14.75, "r²SCAN": 14.93}, "bulk_modulus_GPa": {"HSE06": 149, "DD-r²SCAN": 156, "r²SCAN": 149}, "elastic_constants_in_HSE06_GPa": {"C11": 226, "C12": 110, "C44": 76}, "band_gap_eV": {"HSE06": 5.69, "DD-r²SCAN": 6.87, "r²SCAN": 4.67}, "gap_under_pressure_meV_per_GPa": {"HSE06": 28.9, "DD-r²SCAN": 29.2, "r²SCAN": 27.2}, "dipole_to_add_per_unit_charge_for_the_conduction_band_in_HSE06_eV": [4.3, 4.3, 4.3, 0.0, 0.0, 0.0]}, "states": [{"charge": -1, "net_spin_μB": 0, "structure_in_HSE06": {"point_group_within_0.1_Å": "1", "in_words": "One H lies between the sites, with 1 O at 1.00 Å. One O lies between the sites, with 1 H at 1.00 Å, 4 Y at 2.29 to 2.42 Å, 1 O at 2.44 Å and 5 O at 2.62 to 2.68 Å.", "nearest_atoms_Å": ["O -0.47 -0.16 -0.08", "H 0.47 0.16 0.08", "O 1.93 0.30 -0.04", "Y 0.57 1.25 -1.74", "Y 0.96 -1.47 1.38", "Y -1.84 1.13 1.22", "Y -1.84 -1.66 -1.21", "O -0.44 2.46 -0.10", "O -1.01 -0.14 -2.67", "O -0.57 -0.31 2.57", "O -0.56 -2.77 0.40", "O -3.14 -0.15 -0.17"]}, "Bader_charges_and_volumes_in_HSE06": "H +0.59 e and 1.1 Å³; O -1.40 e and 12.3 Å³; the perfect host's O -1.49 e and 16.2 Å³; the perfect host's Y +2.23 e and 12.8 Å³", "elastic_dipole_eV": {"HSE06": [6.1, 9.8, 10.9, -4.2, 1.5, 0.0], "DD-r²SCAN": [6.2, 9.8, 11.0, -4.2, 1.4, 0.0], "r²SCAN": [6.0, 9.6, 10.7, -4.1, 1.5, 0.0]}, "relaxation_volume_Å3": {"HSE06": 9.6, "DD-r²SCAN": 9.2, "r²SCAN": 9.4}, "relaxation_volume_with_the_Fermi_level_at_the_conduction_band_Å3": {"HSE06": 4.9, "DD-r²SCAN": 4.6, "r²SCAN": 5.1}, "slopes_of_the_formation_energy": {"meV_per_%_of_biaxial_strain": {"(0 0 1)": {"HSE06": -51, "DD-r²SCAN": -51, "r²SCAN": -49}, "(0 1 0)": {"HSE06": -74, "DD-r²SCAN": -74, "r²SCAN": -71}, "(1 0 0)": {"HSE06": -147, "DD-r²SCAN": -145, "r²SCAN": -142}}, "meV_per_%_of_strain_under_uniaxial_stress": {"[1 1 0], [1 -1 0]": {"HSE06": -21, "DD-r²SCAN": -21, "r²SCAN": -20}, "[1 0 -1]": {"HSE06": -12, "DD-r²SCAN": -13, "r²SCAN": -11}, "[1 0 1]": {"HSE06": -48, "DD-r²SCAN": -47, "r²SCAN": -46}, "[0 1 -1]": {"HSE06": -109, "DD-r²SCAN": -108, "r²SCAN": -106}, "[0 1 1]": {"HSE06": -9, "DD-r²SCAN": -9, "r²SCAN": -8}}}}], "agreement_of_the_methods": "Each of the defect's volumes and slopes has 3 methods. Of the 10 that aren't close to zero, they agree on every sign, and their range is a median 5% of the largest size.", "series_in_HSE06": {"hydrostatic_pressure": {"volume_change_%": [-1.5, 0.0, 1.5], "pressure_GPa": [2.31, 0.0, -2.16], "band_gap_eV": [5.75, 5.685, 5.621], "charge_-1": {"change_in_formation_energy_meV": [136, 0, -131], "mean_distance_from_H_to_its_1_nearest_O_Å": [0.998, 0.999, 0.999], "mean_distance_from_O_to_its_1_nearest_H_Å": [0.998, 0.999, 0.999]}}, "biaxial_strain_on_(0 0 1)_unless_another_is_named": {"strain_%": [-2.0, -1.0, 0.0, 1.0, 2.0], "stress_GPa": [-4.82, -2.34, 0.0, 2.22, 4.31], "volume_change_per_unit_strain": 1.02, "band_gap_eV": [5.732, 5.714, 5.685, 5.617, 5.537], "rise_of_the_valence_top_beyond_its_mean_slope_meV": [33, 13, 0, 23, 56], "charge_-1": {"plane": ["(0 0 1)", "(0 0 1)", null, "(1 0 0)", "(1 0 0)"], "change_in_formation_energy_meV": [101, 46, 0, -162, -319], "mean_distance_from_H_to_its_1_nearest_O_Å": [1.005, 1.001, 0.999, 1.004, 1.01], "mean_distance_from_O_to_its_1_nearest_H_Å": [1.005, 1.001, 0.999, 1.004, 1.01]}}, "uniaxial_stress_along_[1 1 0]_unless_another_is_named": {"strain_%": [-1.0, 0.0, 1.0], "stress_GPa": [-1.86, 0.0, 1.8], "volume_change_per_unit_strain": 0.41, "band_gap_eV": [5.696, 5.685, 5.658], "rise_of_the_valence_top_beyond_its_mean_slope_meV": [5, 0, 8], "charge_-1": {"direction": ["[0 1 1]", null, "[0 1 -1]"], "change_in_formation_energy_meV": [4, 0, -116], "mean_distance_from_H_to_its_1_nearest_O_Å": [0.999, 0.999, 1.003], "mean_distance_from_O_to_its_1_nearest_H_Å": [0.999, 0.999, 1.003]}}}, "run_times": ["HSE06 relaxation and search for lower states of the perfect supercell, in the DFT code (160 atoms): 39 s on one H200.", "HSE06 relaxation and search for lower states, in the DFT code (162 atoms): 41 s on one H200.", "HSE06 relaxations and searches for lower states under strain of the perfect supercell, in the DFT code, 4 runs (160 atoms): 62 to 134 s each on one H200.", "HSE06 relaxations and searches for lower states under strain of the perfect supercell, in the DFT code (160 atoms): 76 s on one H100.", "HSE06 relaxations and searches for lower states under strain, in the DFT code (162 atoms): 273 s on one H200.", "DD-r²SCAN relaxation and search for lower states of the perfect supercell, in the DFT code (160 atoms): 51 s on one H200.", "DD-r²SCAN relaxation and search for lower states, in the DFT code (162 atoms): 52 s on one H200.", "r²SCAN relaxation and search for lower states of the perfect supercell, in the DFT code (160 atoms): 117 s on 16 vCPUs (AMD EPYC).", "r²SCAN relaxation and search for lower states, in the DFT code (162 atoms): 333 s on 16 vCPUs (Intel Xeon)."]}